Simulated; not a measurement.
{"reaction": "HfI4 + SiH3NHSiH3 → Hf(N(SiH3)2)I3 + HI", "site": "SiH3NHSiH3 stands for an imide bridge. The surface is silicon nitride.", "what": "Exchange. It breaks Hf–I and H–N, and makes Hf–N and H–I.", "about": "In area-selective deposition, unwanted growth often starts at a few sites or flaws of the surface that should stay bare. This is one first reaction at such a site, of a precursor, a fragment of one, an inhibitor, a co-reactant or a by-product. The second reactant is a small molecule that stands for one site of a surface, and its other groups only cap the bonds that would go on into the solid. It's free in the gas, so it lacks the solid's stiffness, crowding and neighbouring sites, and a cap that bends round and binds can set a value or a trend. Each molecule is taken as a monomer, though some dimerise, as many of Al's do. The entropies and rates are those of two free molecules, so they don't give a chance of sticking to a surface. The reaction was listed by rule, so the same pair may react faster in another way, and its molecules may never have been made. A complex may be held by a cap, and needn't be the lowest. Formulas show which atoms were joined at the start, and no multiple bonds.", "method": {"program": "PySCF 2.15.1, in Gaussian basis sets with density fitting. Elements beyond Kr have scalar-relativistic core potentials, and lighter ones no relativity.", "search": "The learned potential OrbMol-v2 searched each molecule's shapes, conformers and spins. It sought the path from random guesses with the bonds half made, and by drawing the free molecules together, and followed each saddle down on both sides. Isomers of one complex are taken to interconvert freely.", "structures": "The lowest few forms of each molecule and the lowest path's saddles were relaxed in ωB97X-D3(BJ), in def2-TZVP with def2-SVP on C and H. So were that path's intermediates, and the reactants' complex and the deepest one where the potential binds them by over 34 kJ/mol, in one whole spin. That functional also gave the harmonic vibrations (by finite differences), the dipoles, the Mayer bond orders and the Hirshfeld charges, whose free atoms are spherical, spin-restricted Hartree–Fock ones.", "energies": "Single points on those structures in def2-TZVPD, with no counterpoise correction. ωB97M-V is the main method, and each molecule has the spin that is lowest in it. Open shells are unrestricted, and so is a singlet saddle, pair's complex or molecule with a partly filled d shell, where ωB97X-D3(BJ) finds that lower. Those states were tested for stability only in that functional, from which the others start. The d⁰ molecules of Cr, Ru and Os were tested too, unless a doubt says otherwise, but are taken as open shells only where all four functionals prefer that by 8 kJ/mol or more, since exact exchange favours it. Other singlet molecules are restricted and untested. r²SCAN has no exact exchange, and usually puts barriers too low. Spin–orbit coupling is left out, but for the levels of free O, OH and halogen atoms, which are from separate first-order PBE0 runs in our DFT code.", "CCSD(T)": "On restricted Hartree–Fock orbitals with a frozen core, in def2-TZVPP, plus MP2's change on going to def2-QZVPP. It isn't extrapolated to a complete basis. Transition metals' outer s and p shells, and the d shells of Ga to Br and In to I, are correlated in these valence bases with no counterpoise correction, which overbinds their saddles and complexes (by up to 26 kJ/mol, or 39%, in a few tests in MP2).", "thermal_terms": "Ideal gases at 1 bar, of rigid rotors with unscaled harmonic vibrations, each in one conformer. The entropy of modes under about 100 cm⁻¹ is damped by Grimme's formula. All the methods share these terms.", "rates": "Transition-state theory from the free reactants over each saddle, with Eckart's tunnelling. That is in series with their meeting, as hard spheres 5 Å across, and with the products' parting, by detailed balance with such a meeting (or for a single product, with its falling apart at kT/h). They're forward rates, in the limit of high pressure, with any complex in a steady state. An error of 10 kJ/mol changes one eightfold at 300 °C. The shared entropies' error can be tenfold too, and isn't in the spread."}, "known_errors": ["Against measurements on small molecules, ωB97M-V missed three of our five marks. Its reaction enthalpies are off by 7 kJ/mol on average (8%) in 27 cases with no transition metal, which passed, and by 20 (24%) in 14 with one, which missed. Its 16 rates of abstraction are off threefold on average, which passed. Its 12 other rates are off twentyfold, and their changes between like cases by 106%, which missed. The worst are its only two of transition metals: Ti(NMe2)4 with NH3 is ten million times too slow, for no known reason, and Fe(CO)4 with H2, which changes spin, 20,000 times too fast. Its 20 activation energies are off by 7 kJ/mol (42%), which missed. In that order CCSD(T), which lacks that Ti case, is off by 6%, 16%, elevenfold, eightfold and 21%. Four more cases have no calculated rate. Nearly all the rates are of silanes and germanes, and none is of Mo, W, Ru, Rh or Ir, nor of an exchange between centres, a silylation, an addition to an oxo or a transfer of O.", "In 47 random cases with a rate, most of them small, a separate search from other random starts gave one over ten times higher in 1 (2%), by 300,000 times, and over ten times lower in 2.", "DFT refines only the potential's lowest saddle for a stage, unless that fails. ", "No site's model was checked against a measurement on a surface. So a small difference between two sites may be chance."], "molecules": {"HfI4": {"spin": "singlet", "reacting_bonds": ["Hf–I 2.64 Å, order 1.26"], "charges_e": ["Hf +0.39"], "dipole_D": 0.0, "symmetry_number": 12}, "SiH3NHSiH3": {"spin": "singlet", "reacting_bonds": ["H–N 1.01 Å, order 0.91"], "dipole_D": 0.92, "symmetry_number": 2}, "Hf(N(SiH3)2)I3": {"spin": "singlet", "reacting_bonds": ["Hf–N 2.00 Å, order 1.08"], "charges_e": ["Hf +0.49"], "dipole_D": 2.38, "symmetry_number": 1}, "HI": {"spin": "singlet", "reacting_bonds": ["H–I 1.61 Å, order 0.99"], "dipole_D": 0.51, "symmetry_number": 1}}, "reaction_enthalpy_at_298_K_kJ_mol": {"ωB97M-V": 31.3, "PW6B95-D3(BJ)": 34.8, "PBE0-D3(BJ)": 37.7, "r²SCAN-D4": 39.4, "CCSD(T)": 33.1, "range": "8.1 kJ/mol, 23% of their mean size", "signs": "agree"}, "of_which_zero_point_kJ_mol": -10.9, "reaction_entropy_at_298_K_J_mol_K": -19.1, "ωB97M-V_reaction_free_energy_at_1_bar_kJ_mol": {"100 °C": 38.2, "200 °C": 39.5, "300 °C": 40.7, "400 °C": 41.7}, "paths": [{"whole_spin": "singlet", "tries": 128, "path": "The lowest found. A lower one may exist.", "stages": [{"imaginary_mode_cm-1": "561i", "enthalpy_over_the_free_reactants_at_298_K_kJ_mol": {"ωB97M-V": 59.6, "PW6B95-D3(BJ)": 50.2, "PBE0-D3(BJ)": 51.9, "r²SCAN-D4": 61.9, "range": "11.7 kJ/mol, 21% of their mean size", "signs": "agree"}, "of_which_zero_point_kJ_mol": -9.6, "entropy_at_298_K_J_mol_K": -175.8, "parting": ["Hf–I 3.08 Å, order 0.45", "H–N 1.74 Å, order 0.09"], "forming": ["Hf–N 2.11 Å, order 0.78", "H–I 1.68 Å, order 0.80"], "other_bonds_between_the_two": ["Hf–Si 2.89 Å, order 0.24", "Hf–H 2.33 Å, order 0.20"], "charge_on_the_first_reactants_atoms_e": 0.06, "structure_Å": "Hf 0.00 0.00 0.00; I -1.50 -2.13 -0.54; I 1.93 -0.16 -1.84; I -2.12 1.00 2.01; I 1.50 -0.40 2.21; Si -0.08 2.82 -0.64; H -0.76 3.91 0.09; H 0.73 3.33 -1.76; H 0.84 2.14 0.37; N -1.11 1.49 -1.00; H -2.14 1.48 0.40; Si -2.02 1.24 -2.46; H -3.37 0.75 -2.09; H -1.36 0.27 -3.35; H -2.15 2.55 -3.16"}], "lowest_complexes_found": [{"what": "the reactants' complex", "enthalpy_over_the_free_reactants_at_298_K_kJ_mol": {"ωB97M-V": -57.7, "PW6B95-D3(BJ)": -68.9, "PBE0-D3(BJ)": -58.9, "r²SCAN-D4": -37.1, "range": "31.8 kJ/mol, 57% of their mean size", "signs": "agree"}, "entropy_at_298_K_J_mol_K": -186.6, "parting": ["Hf–I 2.75 Å, order 1.05", "H–N 1.02 Å, order 0.88"], "forming": ["Hf–N 2.35 Å, order 0.40", "H–I 2.80 Å, order 0.00"], "other_bonds_between_the_two": ["Hf–Si 2.95 Å, order 0.22", "Hf–H 2.32 Å, order 0.18"], "charge_on_the_first_reactants_atoms_e": -0.17}]}], "rates": {"°C": [100, 200, 300, 400], "log10_rate_constant_cm3_per_molecule_and_s": {"ωB97M-V": [-23.9, -22.0, -20.7, -19.8], "PW6B95-D3(BJ)": [-22.6, -20.9, -19.8, -19.0], "PBE0-D3(BJ)": [-22.8, -21.1, -20.0, -19.2], "r²SCAN-D4": [-24.2, -22.2, -20.9, -19.9], "range": [1.6, 1.3, 1.1, 0.9]}, "ωB97M-V_log10_chance_per_collision": [-14.3, -12.5, -11.2, -10.3], "ωB97M-V_limited_at_300_°C_by": "a saddle", "ωB97M-V_tunnelling_factor_at_the_highest_saddle": [1.2, 1.1, 1.1, 1.1]}, "doubts": ["Some of these results are doubtful; see the notes after them."], "notes_on_the_results": {"doubts": ["In the product the new group has bent back and binds the metal again (Hf–H 2.47 Å, order 0.12), which lowers its enthalpy and entropy. A surface may not allow that, unless it's by a neighbouring group of the site itself.", "The highest saddle is also held by another of the model's groups (Hf–H 2.33 Å, order 0.20). Unless that is a neighbouring group of the site itself, a surface may not offer it, so the saddle may lie too low."]}, "run_times": ["search over shapes, conformers and spins, with the learned potential OrbMol-v2, 4 runs (2 to 13 atoms): 7 to 44 s each on 4 vCPUs (AMD EPYC, Intel Xeon).", "ωB97X-D3(BJ) relaxations and vibrations, and single points in four functionals, in PySCF (5 atoms): 308 s on 8 vCPUs (AMD EPYC).", "ωB97X-D3(BJ) relaxations and vibrations, and single points in four functionals, in PySCF, 2 runs (2 to 10 atoms): 11 to 154 s each on 4 vCPUs (AMD EPYC, Intel Xeon).", "ωB97X-D3(BJ) relaxations and vibrations, and single points in four functionals, in PySCF (13 atoms): 1,329 s on 16 vCPUs (AMD EPYC).", "search for a reaction's path, with the learned potential OrbMol-v2, 2 runs (15 atoms): 297 to 330 s each on 16 vCPUs (AMD EPYC).", "ωB97X-D3(BJ) saddle search and vibrations, and single points in four functionals, in PySCF (15 atoms): 2,173 s on 16 vCPUs (AMD EPYC).", "ωB97X-D3(BJ) relaxation of a complex, its vibrations, and single points in four functionals, in PySCF (15 atoms): 2,280 s on 16 vCPUs (AMD EPYC).", "CCSD(T) in a triple-zeta basis, and MP2 in that and a quadruple-zeta one, in PySCF (5 atoms): 1,367 s on 16 vCPUs (AMD EPYC).", "CCSD(T) in a triple-zeta basis, and MP2 in that and a quadruple-zeta one, in PySCF (10 atoms): 98 s on 8 vCPUs (AMD EPYC).", "CCSD(T) in a triple-zeta basis, and MP2 in that and a quadruple-zeta one, in PySCF (13 atoms): 4,819 s on 32 vCPUs (AMD EPYC).", "CCSD(T) in a triple-zeta basis, and MP2 in that and a quadruple-zeta one, in PySCF (2 atoms): 5 s on 4 vCPUs (AMD EPYC)."]}